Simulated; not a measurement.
{"property": "nucleation of a metal on a surface: a small cluster", "metal": "Ru", "atoms": 3, "substrate": "TiN(111), with a full layer of F in the places of the next N", "series": ["Ru clusters on TiN(111), with a full layer of F in the places of the next N, by the number of atoms", "Clusters of 3 atoms on TiN(111), with a full layer of F in the places of the next N, by the metal", "Clusters of 3 Ru atoms, by the substrate"], "slab": "The slab was cut from the bulk crystal, with 7 atomic layers, of which 4 are Ti. The lowest 3 are held at the bulk's places. A held layer of O covers its back. Its cell has 108 atoms. The full, ordered layer is an idealised ending.", "method": "Plane-wave PAW DFT, with a dipole correction, a 3×3 k-mesh and 0.15 eV of Gaussian smearing, from which the energies are extrapolated to none. r²SCAN+rVV10 (cutoff 570 eV) chose the structures. RPBE (510 eV) and PBEsol (510 eV) relaxed those again wherever they give a value, with no wider search. All are on r²SCAN+rVV10's lattice. In the DFT code each final energy had a search for lower electronic states with collinear spins, which doesn't try every magnetic order. There is no spin–orbit, zero-point or thermal term, and no vibrations were calculated. The free atom is in each method's lowest state, which needn't be the real atom's.", "search": "The learned potentials PET-MAD-S v1.6.0 and PET-OMat-S v1.0.0 (with D3) and a third one relaxed 530 random, grown and altered starts, and any that split or came within 4.3 Å of its periodic image was dropped. r²SCAN+rVV10 at 450 eV on a 2×2 k-mesh shifted off Γ began to relax 9 of their low structures, and went on with 3, of which 1 had the full settings. A potential also chose some of the relaxations' steps, but every structure here ends on DFT's own forces (at most 0.06 eV/Å, or 0.08 in the other relaxed methods).", "definitions": "On the learned potentials most of this metal's clusters break bonds of this surface, so flat and heaped ones aren't compared. The energies are of the lowest structure that was met by relaxing clusters onto the surface, and include any reaction, so the binding against free atoms is only a lower bound. A positive binding is a gain.", "known_errors": "This method missed our own marks against measurements. In r²SCAN+rVV10, dimers' binding on metals had a median error of 47% (0.09 eV; always guessing the measured median gives 34%), too strong in 6 of 14, with the right sign in 10 of 11 changes over 0.1 eV. Lone atoms' binding, nearly all on metals, had a median error of 26% (0.53 eV; always guessing the measured median gives 15%), too strong in 21 of 26, with the right sign in 48 of 62 changes over 0.1 eV. Whether the flat cluster of six is the lower gave the observed wetting in 50 of 59 pairs, and wrongly said 'wets' in 9 and 'does not wet' in 0, while guessing that metals alone are wetted gets 50. No nitride, silica or passivated face was among these. A search of twice the effort from another seed, on 5 random pairs of this sort, ended over 0.1 eV lower for 3 of 10 structures and as much higher for 1 (by at most 0.6 eV, or 4% of that one's binding against free atoms).", "doubts": ["Some of these results are doubtful; see the notes after them."], "energies_eV": {"binding per atom, against lone adatoms": {"r²SCAN+rVV10": 1.38, "RPBE": 1.5, "PBEsol": 1.55}, "energy per atom over the bulk metal": {"r²SCAN+rVV10": 2.69, "RPBE": 2.55, "PBEsol": 2.8}, "binding per atom, against free atoms": {"r²SCAN+rVV10": 3.98, "RPBE": 3.43, "PBEsol": 4.97}}, "agreement_on_the_sign": {"binding per atom, against lone adatoms": "all 3 methods agree"}, "structures_in_r²SCAN+rVV10": {"surface_cell_ang": [[10.35, 0.0], [-5.17, 8.96]], "lowest": {"shape": "planar", "distances_between_neighbours_ang": [2.48, 2.51, 2.51], "each_atom's_nearest_in_the_slab_ang": ["F 1.99", "F 1.89", "F 1.99"], "heights_over_the_clean_slab's_highest_atom_but_H_ang": [0.7, 0.82, 0.7], "slab_bonds_parted": {"F–Ti": 7}, "largest_move_of_a_slab_atom_but_H_ang": 2.53, "bader_charge_e": -0.86, "atoms'_Hirshfeld_moments_muB": [0.0, 0.0, 0.0], "moment_of_the_cell_muB": 0.0, "work_function_eV": 5.26, "binding_within_the_cluster_lifted_off_and_frozen_eV": 6.25, "binding_of_that_frozen_cluster_to_the_slab_eV": 5.7, "distance_to_its_periodic_image_ang": 8.3, "atoms_from_its_middle_ang": ["Ru 0.71 -1.25 -0.04", "Ru 0.73 1.26 0.08", "Ru -1.44 -0.01 -0.04"], "nearest_slab_atoms_ang": ["F 1.39 2.40 1.43", "F -3.38 -0.21 0.34", "F 1.50 -3.03 0.34", "Ti 1.57 -0.24 -1.92", "Ti -1.00 1.24 -1.92", "Ti 1.48 2.57 -1.80", "Ti -0.94 -1.63 -1.84", "Ti 1.54 -3.13 -1.74", "Ti -3.48 -0.23 -1.74", "F 3.53 -0.23 -0.79", "F -1.96 2.94 -0.79", "F 0.74 4.28 -0.82", "F 3.33 2.78 -0.82", "N -0.13 -0.22 -3.10"]}}, "lone_adatom": {"binding_against_the_free_atom_eV": {"r²SCAN+rVV10": 2.6, "RPBE": 1.93, "PBEsol": 3.42}, "in_r²SCAN+rVV10": {"each_atom's_nearest_in_the_slab_ang": ["F 2.10, F 2.10, Ti 2.14"], "heights_over_the_clean_slab's_highest_atom_but_H_ang": [0.57], "largest_move_of_a_slab_atom_but_H_ang": 0.83, "bader_charge_e": -0.05, "atoms'_Hirshfeld_moments_muB": [0.0], "moment_of_the_cell_muB": 0.0, "work_function_eV": 4.18}}, "free_atom's_unpaired_electrons": {"r²SCAN+rVV10": 4.0, "RPBE": 4.0, "PBEsol": 4.0}, "bulk_metal_cohesive_energy_eV": {"r²SCAN+rVV10": 6.67, "RPBE": 5.98, "PBEsol": 7.77}, "clean_slab_in_r²SCAN+rVV10": {"work_function_eV": 4.28}, "other_runs": "Those of the lone adatom, the clean slab and the other references are in this pair's record of two atoms, and each smaller cluster's in its own.", "notes_on_the_results": {"doubts": ["On the learned potentials, bonds of the slab parted under 88% of the clusters of four that were let down on it. Such structures are many, so a lower one may well have been missed, for the lone adatom too."]}, "run_times": ["relaxations with a learned potential, and not DFT, 2 runs (111 atoms): 14 to 19 s each on one shared H100.", "search for a cluster's structures on the learned potential PET-MAD-S v1.6.0 (111 atoms): 1,858 s on 8 vCPUs (AMD EPYC).", "search for a cluster's structures on the learned potential PET-OMat-S v1.0.0 (111 atoms): 1,365 s on 8 vCPUs (AMD EPYC).", "r²SCAN+rVV10 points of a first look at a cluster, in the DFT code, 5 runs (111 atoms): 161 to 343 s each on 16 vCPUs (AMD EPYC, Intel Xeon).", "r²SCAN+rVV10 points of a first look at a cluster (first steps chosen on PET-MAD-S v1.6.0, corrected to them), in the DFT code, 2 runs (111 atoms): 157 to 291 s each on 16 vCPUs (AMD EPYC, Intel Xeon).", "r²SCAN+rVV10 points of a first look at a cluster (first steps chosen on PET-OMat-S v1.0.0, corrected to them), in the DFT code, 2 runs (111 atoms): 141 to 145 s each on 16 vCPUs (AMD EPYC).", "r²SCAN+rVV10 points that relax a cluster (first steps chosen on PET-MAD-S v1.6.0, corrected to them), in the DFT code (111 atoms): 143 s on 8 vCPUs (Intel Xeon).", "r²SCAN+rVV10 points that relax a cluster, with the search for lower states, in the DFT code (111 atoms): 602 s on 32 vCPUs (AMD EPYC).", "RPBE points that relax a cluster, with the search for lower states, in the DFT code (111 atoms): 282 s on 32 vCPUs (AMD EPYC).", "PBEsol points that relax a cluster, with the search for lower states, in the DFT code (111 atoms): 410 s on 32 vCPUs (Intel Xeon).", "r²SCAN+rVV10 single points of a cluster lifted off its slab, with the search for lower states, in the DFT code (3 atoms): 305 s on 8 vCPUs (Intel Xeon)."]}